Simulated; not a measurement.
{"formula": "Sr2MnN3", "space_group": "Cmce", "property": "band gap", "method": {"name": "HSE06, without phonons or spin–orbit coupling", "program": "dft", "known_error": "In our tests on 44 magnetic insulators of 3d metals, HSE06 missed the measured gap, mostly an edge of absorption, by 0.7 eV on average, and was usually too wide."}, "notes": ["HSE06 can hold up moments and open a false gap in a compound that is really a metal, as many with one d electron or a mixed valence are.", "Coordinates of k are in the reciprocal axes of the conventional cell.", "The remaining notes are on the crystal's structure and ground state.", "r²SCAN can choose the wrong magnetic order, or give one to a crystal that really has none."], "caution": "The crystal's structure or ground state is in some doubt; see the notes after the results.", "values": {"band_gap_eV": 1.65, "gap_type": "direct", "valence_top_at": "zone-boundary point k = (0, 1, 0)", "conduction_bottom_at": "zone-boundary point k = (0, 1, 0)", "least_direct_gap_eV": 1.65}, "structure": {"cell": {"a": 5.578, "b": 10.903, "c": 12.208}, "sites": [["Sr", "8f", 0, 0.0569, 0.1448], ["Sr", "8f", 0, 0.1402, 0.5777], ["Mn", "8f", 0, 0.2457, 0.3355], ["N", "8e", 0.25, 0.281, 0.25], ["N", "8f", 0, 0.089, 0.366], ["N", "8f", 0, 0.1606, 0.9507]], "relaxed_in": "r²SCAN", "starting_structure": "a guess, made by putting other elements into another crystal's structure, and relaxing or resizing it with learned potentials"}, "ground_state": {"method": "r²SCAN", "program": "dft", "energy_above_hull_meV_per_atom": 8, "band_gap_eV": 0.51, "magnetic_order": "antiferromagnetic"}, "notes_on_the_results": {"notes": ["The remaining notes are on the crystal's structure and ground state.", "The crystal's relaxation began in space group C2/c with 24 atoms in the primitive cell, and ended within 0.03 Å of the higher symmetry of space group Cmce.", "The crystal lies 8 meV per atom above another structure of this formula, one built by analogy with a form of Sr₂CrN₃, in space group P-1."]}, "run_times": {"this_property": ["HSE06 single point with band energies (24 atoms, 24 k-points, bands at 3 k-points, spin-polarised): 69 s on 16 vCPUs (AMD EPYC)."]}}